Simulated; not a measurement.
{"material": "Cmcm InVO₄(001) on Pnma SnSe(100)", "family": "junctions of semiconductors and insulators", "design": {"substrate": "SnSe", "film": "InVO4", "fit": 1}, "method": "One abrupt interface between two stoichiometric slabs in vacuum, at 0 K, with the film strained to the substrate. Indices are on the axes of each space group's standard setting. Each crystal was relaxed beforehand in r²SCAN+rVV10 in VASP. The learned potential PET-MAD ranked its faces and endings, and with D3 chose the arrangement, and but for magnetic metals and some other magnets set the film's thinning and inner displacements and each slab's far face, which DFT holds as they are. r²SCAN+rVV10 in our DFT code (PAW, 480 eV, dipole correction) relaxed up to 6 Å on each side of the interface, and the same atoms of each slab alone, for up to three pairs of endings. The values are those of the pair with the highest work of separation less the cost of its two cuts, which is the potential's less what the bare slabs gain in DFT. Band edges are those of the unstrained bulk crystals in HSE06, plus any spin–orbit shift from r²SCAN in VASP, lined up by the atoms' potentials in each slab's middle, and followed to the interface along any field there.", "check_against_measurements": {"summary": "The valence offsets were compared with published measurements on 103 pairs, whatever face was measured, and the conduction offsets on 40, many of them derived from measured gaps. They were 0.91 and 0.93 eV off (root mean square). Half of the valence offsets were within 0.38 eV, but 19 missed by over 1 eV, and the worst by 3.9 eV. Sorted afterwards, those with a face that is said to be made neutral by a partly filled plane, or with a warning of a field, did no better than predicting no change, and those with a gap of over 6 eV were about 1.2 eV off. The work and the dipole are unchecked. About a fifth of the library was added after this comparison: most of its magnets, ordered alloys and semimetals, every crystal of over 24 atoms, and those with Pr, Nd or a noble gas.", "properties": {"valence offset": {"bar": "missed, with a mean error in a change of 0.92 eV, against a bar of 0.35 and 1.76 for predicting no change", "least_change_taken_as_resolved": "0.95 eV"}, "conduction offset": {"bar": "missed, with a mean error in a change of 0.70 eV, against a bar of 0.35 and 1.42 for predicting no change", "least_change_taken_as_resolved": "0.95 eV"}}}, "warnings": ["Nothing tests how far the two crystals would react in time, or whether this interface could be grown. Other faces, endings or oxygen contents can give very different values."], "caution": "Some of these results are doubtful; see the notes after them.", "substrate": {"formula": "SnSe", "space_group": "Pnma", "lattice_lengths_A": [11.486, 4.112, 4.608], "face": "(100)", "cells_in_the_ending": 1, "outer_planes_before_relaxing": "Sn, Se at 0.3 Å, Se at 2.7 Å", "on_the_relaxed_bare_face": "each element's outermost atom lies at a depth of 0.0 Å for Sn and 0.3 Å for Se", "hse06_gap_eV": 0.98, "r2scan_rvv10_gap_without_spin_orbit_coupling_eV": 0.84, "spin_orbit_coupling_included": true, "bare_ionisation_energy_eV": 4.74, "bare_electron_affinity_eV": 3.75}, "film": {"formula": "InVO4", "space_group": "Cmcm", "lattice_lengths_A": [5.751, 8.446, 6.621], "face": "(001)", "cells_in_the_ending": 2, "outer_planes_before_relaxing": "InO₂, V₂O₄ at 1.7 Å", "on_the_relaxed_bare_face": "each element's outermost atom lies at a depth of 0.0 Å for O, 0.4 Å for In and 1.6 Å for V", "note": "The lattice lengths are the unstrained crystal's, and the bare levels the strained film's.", "hse06_gap_eV": 4.65, "r2scan_rvv10_gap_without_spin_orbit_coupling_eV": 3.53, "spin_orbit_coupling_included": true, "bare_ionisation_energy_eV": 7.89, "bare_electron_affinity_eV": 3.24}, "fit": "4 cells of InVO₄(001) on 5 of SnSe(100), with [3-10] along [02-1], in 94.7 Å² and 224 atoms; the film is strained by +1.4% and −3.8% in the plane and +1.7% along its normal", "values": {"valence_offset_eV": -2.8, "conduction_offset_eV": 0.87, "work_of_separation_J_per_m2": 0.88, "shortest_distance_across_A": 2.14, "interface_dipole_eV": 0.35, "alignment": "straddling (type I), with the lower conduction edge in SnSe and the higher valence edge in SnSe"}, "standard_errors": {}, "definitions": {"valence_offset_eV": "The film's valence edge less the substrate's.", "conduction_offset_eV": "The film's conduction edge less the substrate's.", "work_of_separation_J_per_m2": "The energy to part the interface into two relaxed slabs, with the film still strained.", "shortest_distance_across_A": "The shortest distance between an atom of the substrate and one of the film.", "interface_dipole_eV": "How far joining raises the film's levels against the substrate's, from where a common vacuum level puts them."}, "search": ["the learned potential PET-MAD, with D3's dispersion, relaxed 32 placings, and has a work of separation of 0.85 J/m² for this one", "SnSe ends, before relaxing and in one cell of its face, in Sn, Se at 0.3 Å, Se at 2.7 Å", "InVO₄(001) is made neutral by a partly filled outer plane, and ends, before relaxing and in 2 cells of its face, in InO₂, V₂O₄ at 1.7 Å"], "other_endings": [], "bonding": "shortest distance across 2.14 Å (O–Sn, the film's atom first); contacts within 1.17 times their covalent radii and 0.7 Å of both atoms' shortest: O–Sn 4.2 per nm² at 2.14–2.23 Å, In–Se 2.1 per nm² at 2.73 Å, In–Sn 2.1 per nm² at 2.82–2.87 Å", "structure": {"cell_A": [[-8.224, 4.608, 0.0], [-4.112, -9.216, 0.0], [0.0, 0.0, 56.0]], "symbols": "Sn Se Se Sn Sn Se Se Sn Sn Se Se Sn Sn Se Se Sn Sn Se Se Sn Sn Se Se Sn Sn Se Se Sn Sn Se Se Sn Sn Se Se Sn Sn Se Se Sn Sn Se Se Sn Sn Se Se Sn Sn Se Se Sn Sn Se Se Sn Sn Se Se Sn Sn Se Se Sn Sn Se Se Sn Sn Se Se Sn Sn Se Se Sn Sn Se Se Sn In O O V O O V O O O O In In O O V O O V O O O O In In O O V O O V O O O O In In O O V O O V O O O O In In O O V O O V O O O O In In O O V O O V O O O O In In O O V O O V O O O O In In O O V O O V O O O O In In O O V O O V O O O O In In O O V O O V O O O O In In O O V O O V O O O O In In O O V O O V O O O O In", "substrate_atoms": 80, "positions_from_the_learned_potential_A": [[-5.16, -0.48, 6.76], [-7.21, -2.34, 7.07], [-5.16, -0.03, 9.46], [-7.21, -2.8, 9.76], [-5.14, -1.74, 12.52], [-7.2, -4.52, 12.86], [-5.14, -2.22, 15.25], [-7.2, -4.04, 15.58], [-5.14, -0.56, 18.27], [-7.2, -2.39, 18.6], [-5.14, -0.09, 20.99], [-7.2, -2.87, 21.33], [-5.05, -1.72, 24.05], [-7.18, -4.4, 24.5], [-5.09, -1.94, 26.88], [-6.98, -5.15, 28.96], [-9.27, -5.09, 6.76], [-7.21, 2.27, 7.07], [-9.27, -4.64, 9.46], [-7.21, 1.81, 9.76], [-5.14, 2.87, 12.52], [-7.2, 0.09, 12.86], [-5.14, 2.39, 15.25], [-7.2, 0.56, 15.58], [-9.25, -5.17, 18.27], [-7.2, 2.22, 18.6], [-9.25, -4.7, 20.99], [-7.2, 1.74, 21.33], [-9.05, -6.33, 24.27], [-7.14, 0.13, 24.14], [-5.12, 2.19, 26.97], [-7.12, 0.37, 26.93], [-1.04, -0.48, 6.76], [-3.1, -2.34, 7.07], [-1.05, -0.03, 9.46], [-3.1, -2.8, 9.76], [-1.03, -1.74, 12.52], [-3.08, -4.52, 12.86], [-1.03, -2.22, 15.25], [-3.08, -4.04, 15.58], [-1.03, -0.56, 18.27], [-3.08, -2.39, 18.6], [-1.03, -0.09, 20.99], [-3.08, -2.87, 21.33], [-0.97, -1.71, 24.21], [-3.02, -4.34, 24.51], [-9.14, 2.31, 27.06], [-3.75, -4.17, 27.21], [-5.16, -5.09, 6.76], [-7.21, -6.95, 7.07], [-5.16, -4.64, 9.46], [-7.21, -7.41, 9.76], [-5.14, -6.35, 12.52], [-3.08, 0.09, 12.86], [-5.14, -6.82, 15.25], [-3.08, 0.56, 15.58], [-5.14, -5.17, 18.27], [-7.2, -7.0, 18.6], [-5.14, -4.7, 20.99], [-7.2, -7.48, 21.33], [-5.19, -6.06, 23.89], [-3.0, 0.12, 24.13], [-5.1, -6.48, 26.72], [-3.15, 0.17, 27.08], [-9.27, -0.48, 6.76], [-3.1, -6.95, 7.07], [-9.27, -0.03, 9.46], [-11.33, -2.8, 9.76], [-9.25, -1.74, 12.52], [-11.31, -4.52, 12.86], [-9.25, -2.22, 15.25], [-11.31, -4.04, 15.58], [-9.25, -0.56, 18.27], [-11.31, -2.39, 18.6], [-9.25, -0.09, 20.99], [-11.31, -2.87, 21.33], [-9.22, -1.61, 24.05], [-11.22, -4.46, 24.36], [-9.06, -2.26, 26.89], [-11.31, -3.58, 26.8], [-6.74, -5.85, 48.82], [-8.6, -6.53, 49.09], [-2.74, -1.57, 49.24], [-5.27, 2.16, 47.6], [-6.85, 2.65, 47.46], [-5.12, 0.37, 47.56], [-4.42, -6.96, 47.65], [-6.04, -6.79, 46.98], [-4.03, -8.57, 47.64], [-8.64, -6.44, 46.26], [-1.35, -1.55, 46.61], [-6.89, -5.33, 45.69], [-7.8, 3.92, 45.98], [-10.21, -4.17, 45.5], [-3.07, 0.4, 45.43], [-7.4, 0.96, 44.12], [-5.75, 0.31, 44.09], [-7.33, 2.7, 44.17], [-2.22, 0.9, 44.11], [-0.59, 0.25, 44.18], [-6.27, -6.55, 44.05], [-10.23, -4.15, 42.73], [-3.03, 0.45, 42.73], [-6.85, -5.31, 42.44], [-7.88, 3.9, 42.44], [-8.62, -6.47, 42.14], [-1.43, -1.86, 42.14], [-5.31, 2.29, 40.75], [-6.95, 2.93, 40.75], [-5.41, 0.53, 40.75], [-4.29, -6.93, 40.75], [-5.92, -6.28, 40.75], [-4.38, -8.69, 40.75], [-8.62, -6.47, 39.36], [-1.43, -1.86, 39.36], [-6.85, -5.31, 39.07], [-7.88, 3.9, 39.07], [-10.23, -4.15, 38.77], [-3.03, 0.45, 38.77], [-7.37, 0.91, 37.38], [-5.73, 0.27, 37.38], [-7.27, 2.67, 37.38], [-2.23, 0.91, 37.38], [-0.59, 0.27, 37.38], [-6.25, -6.55, 37.38], [-10.23, -4.15, 36.0], [-3.03, 0.45, 36.0], [-6.85, -5.31, 35.7], [-7.88, 3.9, 35.7], [-8.62, -6.47, 35.4], [-1.43, -1.86, 35.4], [-5.3, 2.28, 34.02], [-6.95, 2.91, 33.99], [-5.36, 0.53, 34.01], [-4.27, -6.96, 34.03], [-5.91, -6.33, 34.04], [-4.36, -8.71, 34.0], [-8.6, -6.43, 32.65], [-1.44, -1.85, 32.64], [-6.82, -5.33, 32.38], [-7.93, 3.89, 32.31], [-10.26, -4.2, 32.04], [-2.96, 0.46, 31.98], [-7.34, 0.88, 30.68], [-5.74, 0.47, 30.85], [-7.46, 2.65, 30.57], [-2.24, 0.97, 30.58], [-0.59, 0.3, 30.51], [-6.33, -6.46, 30.57], [-9.98, -4.48, 29.34], [-3.1, 0.49, 29.25], [-7.83, 3.86, 28.89], [-4.68, -1.24, 48.82], [-6.54, -1.92, 49.09], [-4.79, -6.18, 49.24], [-7.33, -2.45, 47.6], [-8.91, -1.96, 47.46], [-7.18, -4.24, 47.56], [-2.36, -2.35, 47.65], [-3.98, -2.18, 46.98], [-1.97, -3.96, 47.64], [-6.58, -1.83, 46.26], [-3.41, -6.16, 46.61], [-4.83, -0.72, 45.69], [-9.86, -0.69, 45.98], [-8.15, 0.44, 45.5], [-5.13, -4.21, 45.43], [-9.46, -3.65, 44.12], [-7.81, -4.3, 44.09], [-9.39, -1.91, 44.17], [-4.27, -3.71, 44.11], [-2.64, -4.36, 44.18], [-4.22, -1.95, 44.05], [-8.17, 0.45, 42.73], [-5.08, -4.15, 42.73], [-4.8, -0.7, 42.44], [-9.94, -0.7, 42.44], [-6.57, -1.86, 42.14], [-3.48, -6.47, 42.14], [-7.37, -2.32, 40.75], [-9.01, -1.67, 40.75], [-7.46, -4.08, 40.75], [-2.23, -2.32, 40.75], [-3.87, -1.67, 40.75], [-2.32, -4.08, 40.75], [-6.57, -1.86, 39.36], [-3.48, -6.47, 39.36], [-4.8, -0.7, 39.07], [-9.94, -0.7, 39.07], [-8.17, 0.45, 38.77], [-5.09, -4.15, 38.77], [-9.42, -3.69, 37.38], [-7.79, -4.34, 37.38], [-9.33, -1.94, 37.38], [-4.28, -3.69, 37.38], [-2.65, -4.34, 37.38], [-4.19, -1.94, 37.38], [-8.17, 0.45, 36.0], [-5.08, -4.15, 36.0], [-4.8, -0.7, 35.7], [-9.94, -0.7, 35.7], [-6.57, -1.86, 35.4], [-3.48, -6.47, 35.4], [-7.35, -2.33, 34.02], [-9.0, -1.7, 33.99], [-7.42, -4.09, 34.02], [-2.22, -2.34, 34.03], [-3.85, -1.68, 34.01], [-2.32, -4.09, 34.01], [-6.54, -1.83, 32.66], [-3.51, -6.47, 32.64], [-4.75, -0.68, 32.31], [-9.98, -0.72, 32.34], [-8.21, 0.36, 31.99], [-5.06, -4.21, 32.01], [-9.41, -3.71, 30.7], [-7.71, -4.16, 30.78], [-9.55, -1.96, 30.55], [-4.27, -3.64, 30.67], [-2.63, -4.28, 30.63], [-4.18, -1.98, 30.74], [-7.99, 0.23, 29.19], [-5.06, -4.18, 29.17], [-9.9, -0.61, 28.9]], "relaxed_positions_A": [[-5.16, -0.48, 6.76], [-7.21, -2.34, 7.07], [-5.16, -0.03, 9.46], [-7.21, -2.8, 9.76], [-5.14, -1.74, 12.52], [-7.2, -4.52, 12.86], [-5.14, -2.22, 15.25], [-7.2, -4.04, 15.58], [-5.14, -0.56, 18.27], [-7.2, -2.39, 18.6], [-5.14, -0.09, 20.99], [-7.2, -2.87, 21.33], [-5.07, -1.77, 24.05], [-7.22, -4.39, 24.43], [-5.12, -1.99, 26.88], [-6.95, -5.14, 28.96], [-9.27, -5.09, 6.76], [-7.21, 2.27, 7.07], [-9.27, -4.64, 9.46], [-7.21, 1.81, 9.76], [-5.14, 2.87, 12.52], [-7.2, 0.09, 12.86], [-5.14, 2.39, 15.25], [-7.2, 0.56, 15.58], [-9.25, -5.17, 18.27], [-7.2, 2.22, 18.6], [-9.25, -4.7, 20.99], [-7.2, 1.74, 21.33], [-9.07, -6.35, 24.23], [-7.15, 0.1, 24.13], [-5.1, 2.18, 26.93], [-7.1, 0.34, 26.89], [-1.04, -0.48, 6.76], [-3.1, -2.34, 7.07], [-1.05, -0.03, 9.46], [-3.1, -2.8, 9.76], [-1.03, -1.74, 12.52], [-3.08, -4.52, 12.86], [-1.03, -2.22, 15.25], [-3.08, -4.04, 15.58], [-1.03, -0.56, 18.27], [-3.08, -2.39, 18.6], [-1.03, -0.09, 20.99], [-3.08, -2.87, 21.33], [-1.0, -1.74, 24.2], [-3.02, -4.36, 24.47], [-9.14, 2.26, 27.04], [-3.69, -4.19, 27.14], [-5.16, -5.09, 6.76], [-7.21, -6.95, 7.07], [-5.16, -4.64, 9.46], [-7.21, -7.41, 9.76], [-5.14, -6.35, 12.52], [-3.08, 0.09, 12.86], [-5.14, -6.82, 15.25], [-3.08, 0.56, 15.58], [-5.14, -5.17, 18.27], [-7.2, -7.0, 18.6], [-5.14, -4.7, 20.99], [-7.2, -7.48, 21.33], [-5.21, -6.04, 23.83], [-3.02, 0.08, 24.14], [-5.15, -6.49, 26.68], [-3.16, 0.16, 27.07], [-9.27, -0.48, 6.76], [-3.1, -6.95, 7.07], [-9.27, -0.03, 9.46], [-11.33, -2.8, 9.76], [-9.25, -1.74, 12.52], [-11.31, -4.52, 12.86], [-9.25, -2.22, 15.25], [-11.31, -4.04, 15.58], [-9.25, -0.56, 18.27], [-11.31, -2.39, 18.6], [-9.25, -0.09, 20.99], [-11.31, -2.87, 21.33], [-9.2, -1.67, 24.06], [-11.24, -4.49, 24.36], [-9.08, -2.32, 26.9], [-11.36, -3.59, 26.79], [-6.74, -5.86, 48.78], [-8.6, -6.54, 49.05], [-2.74, -1.58, 49.2], [-5.28, 2.16, 47.56], [-6.86, 2.64, 47.42], [-5.13, 0.37, 47.52], [-4.42, -6.96, 47.61], [-6.04, -6.8, 46.94], [-4.04, -8.58, 47.6], [-8.64, -6.44, 46.22], [-1.36, -1.55, 46.57], [-6.89, -5.34, 45.65], [-7.81, 3.91, 45.95], [-10.22, -4.18, 45.46], [-3.07, 0.39, 45.4], [-7.4, 0.95, 44.08], [-5.76, 0.31, 44.05], [-7.34, 2.69, 44.14], [-2.22, 0.89, 44.07], [-0.59, 0.24, 44.14], [-6.28, -6.56, 44.02], [-10.23, -4.16, 42.69], [-3.03, 0.45, 42.69], [-6.86, -5.32, 42.4], [-7.89, 3.9, 42.4], [-8.63, -6.48, 42.1], [-1.43, -1.87, 42.1], [-5.32, 2.28, 40.72], [-6.95, 2.93, 40.72], [-5.41, 0.52, 40.71], [-4.29, -6.94, 40.72], [-5.93, -6.29, 40.72], [-4.38, -8.69, 40.71], [-8.63, -6.48, 39.33], [-1.43, -1.87, 39.33], [-6.86, -5.32, 39.03], [-7.89, 3.9, 39.03], [-10.23, -4.16, 38.73], [-3.03, 0.45, 38.73], [-7.37, 0.91, 37.35], [-5.74, 0.26, 37.35], [-7.28, 2.66, 37.35], [-2.23, 0.91, 37.35], [-0.6, 0.26, 37.35], [-6.25, -6.55, 37.35], [-10.23, -4.16, 35.96], [-3.03, 0.45, 35.96], [-6.86, -5.32, 35.66], [-7.89, 3.9, 35.66], [-8.63, -6.48, 35.37], [-1.43, -1.87, 35.37], [-5.31, 2.27, 33.98], [-6.96, 2.9, 33.97], [-5.38, 0.52, 33.99], [-4.29, -6.97, 34.0], [-5.93, -6.35, 34.02], [-4.38, -8.72, 33.98], [-8.61, -6.44, 32.62], [-1.46, -1.86, 32.61], [-6.82, -5.33, 32.36], [-7.94, 3.88, 32.27], [-10.26, -4.21, 32.06], [-2.96, 0.47, 32.0], [-7.35, 0.86, 30.68], [-5.74, 0.47, 30.84], [-7.48, 2.63, 30.56], [-2.25, 0.97, 30.59], [-0.6, 0.3, 30.5], [-6.33, -6.47, 30.56], [-10.03, -4.49, 29.36], [-3.11, 0.48, 29.27], [-7.87, 3.84, 28.87], [-4.68, -1.25, 48.78], [-6.55, -1.93, 49.05], [-4.8, -6.19, 49.2], [-7.33, -2.45, 47.56], [-8.91, -1.97, 47.42], [-7.18, -4.24, 47.52], [-2.37, -2.36, 47.61], [-3.99, -2.19, 46.94], [-1.98, -3.97, 47.6], [-6.58, -1.84, 46.22], [-3.41, -6.16, 46.57], [-4.84, -0.73, 45.65], [-9.86, -0.7, 45.95], [-8.16, 0.43, 45.46], [-5.13, -4.22, 45.4], [-9.46, -3.66, 44.08], [-7.82, -4.3, 44.05], [-9.4, -1.91, 44.14], [-4.28, -3.71, 44.07], [-2.65, -4.36, 44.14], [-4.22, -1.95, 44.02], [-8.17, 0.45, 42.69], [-5.09, -4.16, 42.69], [-4.8, -0.71, 42.4], [-9.94, -0.71, 42.4], [-6.57, -1.87, 42.1], [-3.49, -6.48, 42.1], [-7.37, -2.33, 40.72], [-9.01, -1.68, 40.72], [-7.47, -4.08, 40.71], [-2.23, -2.33, 40.72], [-3.87, -1.68, 40.72], [-2.33, -4.08, 40.71], [-6.57, -1.87, 39.33], [-3.49, -6.48, 39.33], [-4.8, -0.71, 39.03], [-9.94, -0.71, 39.03], [-8.17, 0.45, 38.73], [-5.09, -4.16, 38.73], [-9.43, -3.7, 37.35], [-7.79, -4.35, 37.35], [-9.33, -1.94, 37.35], [-4.29, -3.7, 37.35], [-2.65, -4.35, 37.35], [-4.19, -1.94, 37.35], [-8.17, 0.45, 35.96], [-5.09, -4.16, 35.96], [-4.8, -0.71, 35.66], [-9.94, -0.71, 35.66], [-6.57, -1.87, 35.37], [-3.49, -6.48, 35.37], [-7.36, -2.34, 33.98], [-9.02, -1.72, 33.98], [-7.44, -4.09, 34.0], [-2.24, -2.35, 33.99], [-3.86, -1.7, 34.0], [-2.34, -4.1, 33.99], [-6.55, -1.84, 32.63], [-3.53, -6.48, 32.61], [-4.75, -0.68, 32.29], [-9.99, -0.73, 32.31], [-8.21, 0.36, 32.02], [-5.05, -4.21, 32.03], [-9.42, -3.73, 30.71], [-7.72, -4.17, 30.78], [-9.56, -1.98, 30.56], [-4.26, -3.64, 30.68], [-2.62, -4.28, 30.63], [-4.15, -1.98, 30.75], [-8.02, 0.2, 29.23], [-5.05, -4.17, 29.21], [-9.91, -0.65, 28.89]], "largest_force_eV_per_A": 0.065}, "notes_on_the_results": {"warnings": ["InVO₄'s bare levels, and so the dipole, are those of its partly filled plane, and may be far from a real surface's. So may the line-up, where the crystals hardly bond.", "The joined cell has rearranged, moving an atom of Sn in SnSe by 2.2 Å, and another search could end elsewhere.", "Alone, the slab of InVO₄ has rearranged, moving an atom of O by 1.4 Å. Its bare levels are that slab's, and the work is measured against it."]}, "run_times": ["structure search with the learned potential PET-MAD and D3 (224 atoms): 562 s on 16 vCPUs (AMD EPYC).", "r²SCAN+rVV10 potentials and edges of a bulk crystal in our DFT code, 2 runs (8 to 12 atoms): 9 to 18 s each on 16 vCPUs (AMD EPYC).", "HSE06 band edges of a bulk crystal in our DFT code, 2 runs (8 to 12 atoms): 11 to 15 s each on 16 vCPUs (AMD EPYC, Intel Xeon).", "r²SCAN+rVV10 relaxation of a slab in our DFT code, 3 runs (80 to 224 atoms): 144 to 1,355 s each on 16 vCPUs (Intel Xeon).", "r²SCAN+rVV10 single point of a slab in our DFT code, 3 runs (80 to 224 atoms): 53 to 339 s each on 16 vCPUs (Intel Xeon)."]}